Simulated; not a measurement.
{"formula": "Cs3Ir2O6", "space_group": "R-3", "property": "magnetic ground state among collinear orders", "method": {"name": "r²SCAN", "program": "The DFT code, and the DFT code for spin–orbit coupling, in r²SCAN's locally collinear form", "known_error": "On insulators without a U in our tests, it told rightly whether a magnet has a net moment or is an antiferromagnet in 124 of 135, missed measured ordered moments by 0.4 μB on average, and gave an order to 9 of 22 that really have none. Its competing phases and elements may have used any of our builds. Put on one zero, their energies agreed within 0.13 meV per atom in nine of ten, but about one magnetic run in fifty ended in another state."}, "notes": ["The moments are spins alone, and a site's is that within a sphere whose radius is about 0.4 of its atom's shortest bond. That holds only a third to three quarters of a 4d or 5d ion's spin.", "A label such as Ir1 counts that element's sites, in the structure's order.", "The values with spin–orbit coupling rest on a further run, with no atom moved and the spins started along c. All the others leave it out.", "With spin–orbit coupling a gap in r²SCAN is usually too narrow, so it needn't be nearer the real one than the gap without.", "The magnetic orders were compared without spin–orbit coupling, which is strong on Ir, and can change which is lowest."], "caution": "Some of these results are doubtful; see the notes after them.", "values": {"magnetic_order": "ferrimagnetic", "kind_of_order_is_decided_in_this_method": true, "net_moment_μB_per_formula_unit": 0.0, "site_moments_μB": {"Ir1": 0.64, "Ir2": -0.65, "Ir3": [0.52, -0.52], "O1": [-0.03, -0.18], "O2": [0.17, 0.02]}, "with_spin_orbit": {"sizes_of_spin_moments_μB": {"Ir": {"from": 0.2, "to": 0.58}, "O": {"from": 0.04, "to": 0.14}}, "net_spin_moment_μB_per_formula_unit": 0.84}, "without_it_on_the_same_k_points": {"sizes_of_spin_moments_μB": {"Ir": {"from": 0.5, "to": 0.66}, "O": {"from": 0.02, "to": 0.18}}, "net_spin_moment_μB_per_formula_unit": 0.0}, "list_of_orders_from_another_structure_or_filling": [{"order": "the ground state's order (spins opposed in half of the Ir2–Ir3 pairs at 2.58 Å, half of the Ir1–Ir3 pairs at 2.70 Å, all of the Ir3–Ir3 pairs at 5.17 Å, all of the Ir1–Ir2 pairs at 5.28 Å and all at 7.10 Å)", "energy_meV_per_magnetic_atom": -21}, {"order": "spins opposed in all of the Ir3–Ir3 pairs at 5.17 Å (0.5 μB on only half of the Ir)", "energy_meV_per_magnetic_atom": -15.7}, {"order": "spins opposed in all of the Ir1–Ir2 pairs at 5.28 Å and all at 7.10 Å (0.5 μB on only half of the Ir)", "energy_meV_per_magnetic_atom": -13.4}, {"order": "parallel spins (0.2 to 0.6 μB on Ir)", "energy_meV_per_magnetic_atom": 0}]}, "structure": {"cell": {"a": 11.847, "c": 10.776}, "sites": [["Cs", "18f", 0.0272, 0.3973, 0.3328], ["Ir", "3a", 0, 0, 0], ["Ir", "3b", 0, 0, 0.5], ["Ir", "6c", 0, 0, 0.2502], ["O", "18f", 0.0192, 0.1345, 0.3767], ["O", "18f", 0.0268, 0.1363, 0.8747]], "relaxed_in": "r²SCAN", "starting_structure": "a guess, made by putting other elements into another crystal's structure, and relaxing or resizing it with learned potentials"}, "ground_state": {"method": "r²SCAN", "program": "The DFT code, and the DFT code for spin–orbit coupling, in r²SCAN's locally collinear form", "energy_above_hull_meV_per_atom": 0}, "notes_on_the_results": {"notes": ["By their coarse meshes of k-points, the list's energies can be several meV off.", "The runs in the list of orders had another structure, spin state or filling of the orbitals than the ground state, so their energies don't measure the coupling of its spins.", "Its opposed Ir moments are equal, as in an antiferromagnet, and it counts as ferrimagnetic only because no symmetry relates their sites. Spins are opposed in half of the Ir2–Ir3 pairs at 2.69 Å and in half of the Ir1–Ir3 pairs at 2.70 Å.", "This is the lowest state found from 14 collinear starts. The list's distances and energies, per Ir, are from rougher runs with fewer k-points, on the structure to which parallel spins first relaxed. With the two compared states relaxed and with the full k-points, this state lies 4.9 meV per Ir below parallel spins. The list leaves out further states, from −12.4 up. In the list, the states at −13.4 and 0 are metals.", "Parallel spins gain 36 meV per Ir by a distortion that changes the crystal's symmetry, to which an opposed order led, and the comparison allows for that.", "In its magnetic order, a distortion shifts atoms by up to 0.03 Å, which is averaged out in the structure that is given.", "Without a U, the gap in r²SCAN of a compound with moments on an open d shell can be several times too narrow.", "The two runs' gaps are none with the coupling and 0.44 eV without it, where one under 0.05 eV counts as none. The run with the coupling was started afresh, and also from larger moments. They ended up to 0.9 meV per atom apart, and the lowest is given, though there may be lower states.", "With spin–orbit coupling, Ir's spin density can point many ways within each atom, and r²SCAN has no unique form for that. The run with it takes the locally collinear form, which follows the spin's direction at each point. The gap and Ir's spin can depend strongly on that choice, and on the code. The projected form, which is the DFT code's default and takes only the spin along one axis, tends to give narrower gaps, and the multicollinear form wider ones. None is known to be the most accurate.", "The integral of the spin density's size, whatever its direction, is 1.68 μB per formula unit with the coupling and 2.38 without it."]}}